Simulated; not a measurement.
{"subject": "Diffusion of the Sc interstitial along the coincidence interface of Al3Sc(111) with Ti-terminated TiN(111)", "series": ["Interstitials diffusing along the coincidence interface of Al3Sc(111) with Ti-terminated TiN(111), in which the moving element changes", "Diffusion of the Sc interstitial along interfaces of Al3Sc (L12), in which the liner or cap changes"], "method": "Plane-wave PAW r²SCAN, at a cutoff of 510 eV, with no spin–orbit coupling, zero-point energy, tunnelling or entropy. The periodic cell has 156 sites and one defect, 10.0 Å from its images. Its size is fixed, as are the atoms at its second interface, 14.3 Å away through the Al3Sc and 9.7 Å on the other side. The perfect crystal's cell has 108 sites, and meshes that are about as dense. A learned potential proposed the defect's forms and the hops between them, some of several atoms at once, from 4.5 Å into the Al3Sc, where heights are negative, to 1.0 Å beyond the interface. An optimiser of ours then relaxed on r²SCAN's forces the forms that might be lowest, and the forms and saddles of the lowest routes, aiming at 0.03 eV/Å, on 4 k-points and with a Gaussian smearing of 0.25 eV. Those runs had no spin. Hops in which atoms pass from site to site in a ring round the cell, or that take an antisite about half its width from the rest of the defect, were left out. Each relaxed hop was traced from end to end, in steps that move no atom by more than about 1 Å, so a short one may have no points but its ends and its top. No frequencies were calculated. Each energy is a single point on 28 k-points, with a search for lower electronic states, extrapolated from a smearing of 0.15 eV. There the program solves a few k-points and interpolates to the rest, and the search's trials take a coarser mesh. The other methods are such single points on r²SCAN's deciding structures, on 28 k-points, scaled to their own volume of Al3Sc: PBEsol (480 eV, lengths × 0.9961) and RPBE (480 eV, lengths × 1.0128). Lengths, charges and moments are r²SCAN's. A route is a chain of hops that carries the defect on without end, at least partly along the named direction, and its migration barrier is its highest point over that defect's lowest form. Forms with Sc on the other element's site, beside an extra atom of that, were sought too, and a barrier counts from one if it's lowest. Hops to them weren't sought systematically, though any that turned up count, and that atom wasn't followed away. The hops of the perfect crystal's lowest route were also offered to the search at the interface, wherever their Sc atom lies in that zone. The other element's atoms may move up to about 4 Å deeper, and forms with one well past the grain's middle were set aside. The clean interface has the crystal's composition, and a strongly bound defect may mean that a real one doesn't. Each migration barrier counts from the lowest state in its own cell, so where the interface binds the mover it can have a higher one than the crystal and still carry more.", "known_errors": "In random cases without a gap, a second search, twice as hard and on another potential, changed the easiest direction's value by 0.03 eV on average (2% of the mean value), and by over 0.1 eV in 4 of 32, and the other direction's by 0.02 eV on average (1% of the mean value), and by over 0.1 eV in 3 of 32. In tests, mostly of metals' grain boundaries, a new search in a cell of about twice the area changed the easiest direction's value by 0.15 eV on average (8% of the mean value), and by over 0.1 eV in 7 of 12, and the other direction's by 0.13 eV on average (6% of the mean value), and by over 0.1 eV in 3 of 11. One ordered boundary or interface at 0 K isn't a real one, which is more disordered and has many routes.", "lab_check": "This sort missed its lab check, of activation energies along wires' interfaces. Differences between liners or caps were off by 0.39 eV, or 128% of their measured size. Real liners and caps are often amorphous, and ours are crystals.", "clean_interface": {"method": "r²SCAN", "surface_cells_of_wire_and_partner": [1, 4], "angle_between_their_shortest_lattice_vectors_deg": 0.0, "wire_strain_percent": 0, "partner_principal_strains_percent": [-3.4, -3.4], "wire_thickness_A": 14.3, "partner_thickness_A": 9.7, "wire_atoms_in_a_full_layer": 12, "wire_atoms_added_at_the_interface": 0, "wires_outer_layers": [{"atoms": 12, "spacing_from_the_partners_first_layer_A": 2.33}], "pairs_across_the_interface": {"Al-N": {"shortest_A": 3.82}, "Al-Ti": {"shortest_A": 2.82, "within_3.37_A": {"pairs_per_nm2": 31.1, "mean_A": 2.82}}, "Sc-N": {"shortest_A": 4.02}, "Sc-Ti": {"shortest_A": 3.0, "within_3.96_A": {"pairs_per_nm2": 10.4, "mean_A": 3.0}}}, "work_of_separation_J_m2": 3.97, "work_of_parting_one_layer_within_the_wire_J_m2": 2.72, "found_by": "learned potentials' searches over translations and the number of the wire's formula units, with the lowest forms relaxed in r²SCAN. The orientation and termination were chosen, and the interface was kept sharp."}, "doubts": ["Some of these results are doubtful; see the notes after them."], "in_the_perfect_crystal": [{"defect": "the Sc interstitial", "searched": {"PET-MAD": {"starts": 156, "forms": 12, "paths": 297}, "r²SCAN": {"forms": 9, "paths": 2, "further_tops_looked_at": 6}}, "forms": [{"form": "A", "antisites": ["Sc on Al"], "atoms_between_sites": ["Al", "Al"], "Sc_atom_farthest_off_a_site": {"neighbours_A": {"Al": [2.83, 2.94, 2.94, 2.95, 2.95, 2.96, 2.96, 2.96, 2.97], "Sc": [3.01, 3.01, 3.02, 3.02]}, "next_atom_beyond_those_A": 4.12, "Voronoi_volume_A3": 17.9, "from_the_nearest_Sc_site_A": 2.89}, "host_atoms_well_off_their_sites": 2, "over_the_lowest_form_eV": {"r²SCAN": 0.0}}, {"form": "B", "antisites": ["Sc on Al"], "atoms_between_sites": ["Al"], "Sc_atom_farthest_off_a_site": {"neighbours_A": {"Al": [2.92, 2.92, 2.92, 2.92, 2.92, 2.92, 2.92, 2.92], "Sc": [3.0, 3.01, 3.01, 3.01]}, "next_atom_beyond_those_A": 3.55, "Voronoi_volume_A3": 18.0, "from_the_nearest_Sc_site_A": 2.89}, "host_atoms_well_off_their_sites": 2, "over_the_lowest_form_eV": {"r²SCAN": 0.13}}, {"form": "C", "atoms_between_sites": ["Sc"], "Sc_atom_farthest_off_a_site": {"neighbours_A": {"Al": [2.58, 2.58, 2.58, 2.58, 2.59, 2.59]}, "next_atom_beyond_those_A": 3.45, "Voronoi_volume_A3": 16.3, "from_the_nearest_Sc_site_A": 3.54}, "host_atoms_well_off_their_sites": 1, "over_the_lowest_form_eV": {"r²SCAN": 0.26}}, {"form": "D", "antisites": ["Sc on Al"], "atoms_between_sites": ["Al", "Al"], "Sc_atom_farthest_off_a_site": {"neighbours_A": {"Al": [2.89, 2.89, 2.89, 2.9, 2.9, 2.9, 2.93, 2.93], "Sc": [2.97, 2.97, 2.98, 2.98]}, "next_atom_beyond_those_A": 3.98, "Voronoi_volume_A3": 17.7, "from_the_nearest_Sc_site_A": 2.89}, "host_atoms_well_off_their_sites": 1, "over_the_lowest_form_eV": {"r²SCAN": 0.41}}, {"form": "E", "antisites": ["Sc on Al"], "atoms_between_sites": ["Al", "Al"], "Sc_atom_farthest_off_a_site": {"neighbours_A": {"Al": [2.87, 2.87, 2.88, 2.88, 2.91, 2.91, 2.91, 2.91], "Sc": [2.97, 2.97, 3.0, 3.09]}, "next_atom_beyond_those_A": 4.05, "Voronoi_volume_A3": 17.7, "from_the_nearest_Sc_site_A": 2.87}, "host_atoms_well_off_their_sites": 1, "over_the_lowest_form_eV": {"r²SCAN": 0.45}}, {"form": "F", "antisites": ["Sc on Al"], "atoms_between_sites": ["Al", "Al"], "Sc_atom_farthest_off_a_site": {"neighbours_A": {"Al": [2.83, 2.83, 2.88, 2.88, 2.91, 2.91, 2.91, 2.91], "Sc": [2.94, 2.94, 3.01, 3.02]}, "next_atom_beyond_those_A": 3.96, "Voronoi_volume_A3": 17.5, "from_the_nearest_Sc_site_A": 2.85}, "host_atoms_well_off_their_sites": 1, "over_the_lowest_form_eV": {"r²SCAN": 0.46}}, {"form": "G", "antisites": ["Sc on Al"], "atoms_between_sites": ["Al", "Al"], "Sc_atom_farthest_off_a_site": {"neighbours_A": {"Al": [2.8, 2.86, 2.87, 2.88, 2.89, 2.91, 2.92, 2.96], "Sc": [2.95, 2.96, 3.0, 3.07]}, "next_atom_beyond_those_A": 4.02, "Voronoi_volume_A3": 17.6, "from_the_nearest_Sc_site_A": 2.86}, "host_atoms_well_off_their_sites": 2, "over_the_lowest_form_eV": {"r²SCAN": 0.47}}, {"form": "H", "antisites": ["Sc on Al"], "atoms_between_sites": ["Al", "Al"], "Sc_atom_farthest_off_a_site": {"neighbours_A": {"Al": [2.87, 2.87, 2.9, 2.9, 2.91, 2.91, 2.91, 2.91], "Sc": [2.97, 2.97, 2.97, 2.98]}, "next_atom_beyond_those_A": 4.04, "Voronoi_volume_A3": 17.6, "from_the_nearest_Sc_site_A": 2.88}, "host_atoms_well_off_their_sites": 2, "over_the_lowest_form_eV": {"r²SCAN": 0.49}}], "main_hops": [{"hop": 1, "between_forms": ["A", "F"], "atoms_that_move_A": [["Al", 1.93], ["Al", 1.92], ["Al", 1.17], ["Al", 1.14]], "Al_at_the_top": {"neighbours_A": {"Al": [2.41, 2.45, 2.49, 2.49, 2.8], "Sc": [2.63, 2.93, 2.93]}, "next_atom_beyond_those_A": 3.27, "Voronoi_volume_A3": 14.9}, "top_over_its_two_ends_eV": {"r²SCAN": [0.66, 0.2]}, "top_over_the_lowest_form_eV": {"r²SCAN": 0.66}}, {"hop": 2, "between_forms": ["A", "C"], "atoms_that_move_A": [["Al", 2.39], ["Sc", 2.14], ["Al", 1.23]], "Al_at_the_top": {"neighbours_A": {"Al": [2.5, 2.5, 2.51, 2.51, 2.57], "Sc": [2.76]}, "next_atom_beyond_those_A": 3.42, "Voronoi_volume_A3": 16.1}, "top_over_its_two_ends_eV": {"r²SCAN": [0.8, 0.54]}, "top_over_the_lowest_form_eV": {"r²SCAN": 0.8}}], "lowest_route_in_any_direction": {"hops_in_a_repeat": 4, "repeat_A": 4.09, "highest_hop": 2, "migration_barrier_eV": {"r²SCAN": 0.8, "PBEsol": 0.82, "RPBE": 0.79}}}], "at_the_interface": [{"defect": "the Sc interstitial", "searched": {"PET-MAD": {"starts": 198, "forms": 20, "paths": 603}, "r²SCAN": {"forms": 6, "paths": 3, "further_tops_looked_at": 3}}, "forms": [{"form": "A", "atoms_between_sites": ["Sc"], "Sc_atom_farthest_off_a_site": {"height_A": -4.59, "neighbours_A": {"Al": [2.61, 2.61, 2.61, 2.62, 2.62, 2.62]}, "next_atom_beyond_those_A": 3.17, "Voronoi_volume_A3": 16.6, "from_the_nearest_Sc_site_A": 3.29}, "host_atoms_well_off_their_sites": 1, "over_the_lowest_form_eV": {"r²SCAN": 0.0}}, {"form": "B", "antisites": ["Sc on Al"], "atoms_between_sites": ["Al", "Al", "Al"], "Sc_atom_farthest_off_a_site": {"height_A": -3.55, "neighbours_A": {"Al": [2.7, 2.75, 2.77, 2.89, 2.92, 2.92, 2.98, 3.08], "Sc": [2.9, 2.99, 3.01, 3.09]}, "next_atom_beyond_those_A": 3.99, "Voronoi_volume_A3": 17.4, "from_the_nearest_Sc_site_A": 2.78}, "host_atoms_well_off_their_sites": 2, "over_the_lowest_form_eV": {"r²SCAN": 0.13}}, {"form": "C", "antisites": ["Sc on Al"], "atoms_between_sites": ["Al", "Al"], "Sc_atom_farthest_off_a_site": {"height_A": -3.56, "neighbours_A": {"Al": [2.68, 2.78, 2.8, 2.88, 2.89, 2.93, 2.98, 3.04], "Sc": [2.85, 3.0, 3.03, 3.07]}, "next_atom_beyond_those_A": 4.05, "Voronoi_volume_A3": 17.3, "from_the_nearest_Sc_site_A": 2.78}, "host_atoms_well_off_their_sites": 2, "over_the_lowest_form_eV": {"r²SCAN": 0.16}}, {"form": "D", "antisites": ["Sc on Al"], "atoms_between_sites": ["Al", "Al"], "Sc_atom_farthest_off_a_site": {"height_A": -1.24, "neighbours_A": {"Al": [2.84, 2.84, 2.99, 2.99, 3.0, 3.0, 3.1], "Sc": [2.95, 2.95, 3.13], "Ti": [2.95, 2.95, 2.99]}, "next_atom_beyond_those_A": 3.94, "Voronoi_volume_A3": 18.1, "from_the_nearest_Sc_site_A": 2.89}, "host_atoms_well_off_their_sites": 2, "over_the_lowest_form_eV": {"r²SCAN": 0.27}}, {"form": "E", "atoms_between_sites": ["Sc"], "Sc_atom_farthest_off_a_site": {"height_A": -2.38, "neighbours_A": {"Al": [2.52, 2.52, 2.52, 2.62, 2.62, 2.62]}, "next_atom_beyond_those_A": 3.38, "Voronoi_volume_A3": 16.1, "from_the_nearest_Sc_site_A": 3.5}, "host_atoms_well_off_their_sites": 1, "over_the_lowest_form_eV": {"r²SCAN": 0.3}}, {"form": "F", "antisites": ["Sc on Al"], "atoms_between_sites": ["Al", "Al"], "Sc_atom_farthest_off_a_site": {"height_A": -3.58, "neighbours_A": {"Al": [2.77, 2.91, 2.91, 2.99, 2.99, 3.02, 3.02, 3.03, 3.04], "Sc": [2.89, 2.98, 2.99, 3.03]}, "next_atom_beyond_those_A": 4.15, "Voronoi_volume_A3": 18.0, "from_the_nearest_Sc_site_A": 2.79}, "host_atoms_well_off_their_sites": 2, "over_the_lowest_form_eV": {"r²SCAN": 0.31}}], "main_hops": [{"hop": 1, "between_forms": ["C", "A"], "atoms_that_move_A": [["Al", 2.1], ["Al", 1.96], ["Sc", 1.92], ["Al", 0.83]], "Al_at_the_top": {"height_A": -2.88, "neighbours_A": {"Al": [2.42, 2.47, 2.49, 2.53, 2.71], "Sc": [2.7]}, "next_atom_beyond_those_A": 3.05, "Voronoi_volume_A3": 15.4}, "top_over_its_two_ends_eV": {"r²SCAN": [0.57, 0.73]}, "top_over_the_lowest_form_eV": {"r²SCAN": 0.73}}, {"hop": 2, "between_forms": ["F", "E"], "atoms_that_move_A": [["Al", 2.26], ["Sc", 2.1], ["Al", 1.06]], "Al_at_the_top": {"height_A": -4.44, "neighbours_A": {"Al": [2.53, 2.54, 2.54, 2.54, 2.7], "Sc": [2.7]}, "next_atom_beyond_those_A": 3.06, "Voronoi_volume_A3": 16.0}, "top_over_its_two_ends_eV": {"r²SCAN": [0.56, 0.57]}, "top_over_the_lowest_form_eV": {"r²SCAN": 0.87}}, {"hop": 3, "between_forms": ["F", "C"], "atoms_that_move_A": [["Al", 2.43], ["Al", 2.32], ["Al", 2.23], ["Al", 1.1]], "Al_at_the_top": {"height_A": -6.68, "neighbours_A": {"Al": [2.41, 2.51, 2.52, 2.52, 2.53, 2.87], "Sc": [2.99, 3.02, 3.03, 3.06]}, "next_atom_beyond_those_A": 4.04, "Voronoi_volume_A3": 14.9}, "top_over_its_two_ends_eV": {"r²SCAN": [0.61, 0.76]}, "top_over_the_lowest_form_eV": {"r²SCAN": 0.92}}], "lowest_route_along_[10-1]": {"hops_in_a_repeat": 6, "repeat_A": {"[10-1]": 2.89, "[-12-1]": 5.0}, "highest_hop": 3, "migration_barrier_eV": {"r²SCAN": 0.92, "PBEsol": 0.86, "RPBE": 0.91}}, "lowest_route_along_[-12-1]": {"hops_in_a_repeat": 6, "repeat_A": {"[10-1]": 2.89, "[-12-1]": 5.0}, "highest_hop": 3, "migration_barrier_eV": {"r²SCAN": 0.92, "PBEsol": 0.86, "RPBE": 0.91}}}], "result": {"in the perfect crystal": {"migration_barrier_eV": {"r²SCAN": 0.8, "PBEsol": 0.82, "RPBE": 0.79}}, "along [10-1]": {"migration_barrier_eV": {"r²SCAN": 0.92, "PBEsol": 0.86, "RPBE": 0.91}}, "along [-12-1]": {"migration_barrier_eV": {"r²SCAN": 0.92, "PBEsol": 0.86, "RPBE": 0.91}}, "segregation_energy_eV_negative_if_bound": {"r²SCAN": -0.48, "PBEsol": -0.46, "RPBE": -0.48}, "easiest_top_over_the_lowest_state_in_the_perfect_crystal_eV": {"r²SCAN": 0.45, "PBEsol": 0.4, "RPBE": 0.43}, "easiest_direction_less_the_perfect_crystal_eV": {"r²SCAN": 0.12, "PBEsol": 0.04, "RPBE": 0.12}, "agreement": "In r²SCAN and RPBE the migration barrier is higher along the interface. In PBEsol the difference is within 0.05 eV of zero. They span 0.08 eV, or 67% of the largest.", "with_the_segregation_energy_counted": {"about": "That difference plus the segregation energy is the change in the activation energy of the flux that this defect carries, while it's dilute and in equilibrium with the perfect crystal. A strongly bound one soon fills its sites, and then gains less. Another defect may carry more.", "easiest_direction_less_the_perfect_crystal_eV": {"r²SCAN": -0.35, "PBEsol": -0.42, "RPBE": -0.36}, "agreement": "The methods agree on the sign. In r²SCAN, PBEsol and RPBE that flux has a lower activation energy along the interface. They span 0.07 eV, or 17% of the largest."}, "log10_rates": {"about": "The common logarithm of (kT/h) exp(−E/kT), per second, with that migration barrier as E. The prefactor is assumed, and entropies and correlation are left out, so it may be off by a few powers of ten. It's for a defect that is already there.", "at_100_C": {"easiest direction": {"r²SCAN": 0.5, "PBEsol": 1.3, "RPBE": 0.6, "spread": 0.8}, "perfect crystal": {"r²SCAN": 2.1, "PBEsol": 1.8, "RPBE": 2.2, "spread": 0.4}}, "at_400_C": {"easiest direction": {"r²SCAN": 6.3, "PBEsol": 6.7, "RPBE": 6.3, "spread": 0.4}, "perfect crystal": {"r²SCAN": 7.2, "PBEsol": 7.0, "RPBE": 7.2, "spread": 0.2}}}}, "structures": {"of": "the Sc interstitial, at the interface, relaxed in r²SCAN", "cell_A": [[8.6688, 5.0049, 0.0], [-8.6688, 5.0049, 0.0], [0.0, 0.0, 23.9776]], "interface_at_z_A": 11.99, "symbols": "Al Al Al N N N N Ti Ti Ti Ti Al Al Al N N N N Ti Ti Ti Ti Al Al Al N N N N Ti Ti Ti Ti Sc Sc Sc Al Al Al Al Al Al Al Al Al Al Al Al Al Al Al Ti Ti Ti Ti N N N N Ti Ti Ti Ti N N N N Ti Ti Ti Ti Al Al Al Al Al Al Al Al Al Al Al Al Al Al Al Ti Ti Ti Ti N N N N Ti Ti Ti Ti N N N N Ti Ti Ti Ti Al Al Al Al Al Al Al Al Al Al Al Al Al Al Al Ti Ti Ti Ti N N N N Ti Ti Ti Ti N N N N Ti Ti Ti Ti Sc Sc Sc Sc Sc Sc Sc Sc Sc Sc Sc Sc Sc Sc Sc Sc", "lowest_form_A": [[0.05, 1.64, 22.81], [-1.45, 4.23, 22.81], [2.84, 1.64, 22.81], [1.44, 0.84, 19.34], [2.9, 3.34, 19.35], [4.33, 0.85, 19.35], [-0.01, 3.34, 19.35], [0.01, 0.01, 20.51], [1.44, 2.5, 20.51], [2.88, 0.01, 20.51], [-1.45, 2.51, 20.58], [-2.84, 6.65, 22.81], [-4.34, 9.23, 22.81], [-0.05, 6.65, 22.81], [-1.45, 5.84, 19.34], [0.01, 8.34, 19.35], [1.44, 5.85, 19.35], [-2.9, 8.34, 19.35], [-2.88, 5.01, 20.51], [-1.45, 7.5, 20.51], [-0.01, 5.01, 20.51], [-4.34, 7.51, 20.58], [2.94, 6.65, 22.81], [1.44, 9.23, 22.81], [5.73, 6.65, 22.81], [4.33, 5.84, 19.34], [5.79, 8.34, 19.35], [7.22, 5.85, 19.35], [2.88, 8.34, 19.35], [2.9, 5.01, 20.51], [4.33, 7.5, 20.51], [5.77, 5.01, 20.51], [1.44, 7.51, 20.58], [1.44, 4.17, 23.0], [-1.45, 9.18, 23.0], [4.33, 9.18, 23.0], [2.86, 0.02, 1.28], [1.44, 2.47, 1.28], [0.03, 0.02, 1.28], [2.89, 3.38, 3.57], [4.36, 0.82, 3.57], [-0.0, 3.38, 3.57], [-0.31, 1.85, 5.73], [-1.5, 4.22, 5.97], [3.19, 1.85, 5.73], [-0.02, 5.14, 8.35], [1.44, 3.05, 8.79], [2.9, 5.14, 8.35], [2.87, 3.39, 10.98], [4.36, 0.8, 10.98], [0.02, 3.39, 10.98], [2.89, 0.0, 13.2], [-1.45, 2.51, 13.15], [5.77, 0.0, 13.19], [1.44, 2.5, 13.2], [1.44, 4.17, 14.36], [-0.01, 1.68, 14.36], [-1.44, 4.17, 14.35], [2.9, 1.68, 14.36], [0.0, 3.34, 15.58], [4.33, 0.84, 15.58], [2.89, 3.34, 15.58], [1.44, 0.84, 15.58], [1.44, 2.51, 16.85], [-0.0, 0.0, 16.85], [-1.45, 2.51, 16.85], [2.89, 0.0, 16.85], [0.0, 1.67, 18.12], [1.44, 4.18, 18.13], [2.89, 1.67, 18.12], [-1.45, 4.18, 18.12], [-0.02, 5.02, 1.26], [-1.44, 7.49, 1.26], [-2.87, 5.02, 1.26], [-0.03, 8.33, 3.57], [1.44, 5.84, 3.64], [-2.89, 8.35, 3.65], [-2.83, 6.7, 5.97], [-4.28, 9.23, 5.97], [-0.02, 6.61, 5.97], [-3.02, 9.96, 8.35], [-1.56, 7.43, 8.35], [-0.47, 9.74, 8.78], [-0.05, 8.34, 10.98], [1.44, 5.8, 10.86], [-2.85, 8.37, 10.86], [0.01, 5.01, 13.19], [-4.33, 7.52, 13.14], [2.88, 5.01, 13.19], [-1.45, 7.52, 13.19], [-1.44, 9.18, 14.36], [-2.9, 6.68, 14.36], [-4.34, 9.17, 14.35], [0.0, 6.68, 14.36], [-2.89, 8.35, 15.58], [1.44, 5.84, 15.58], [-0.0, 8.35, 15.58], [-1.45, 5.84, 15.57], [-1.45, 7.51, 16.85], [-2.89, 5.01, 16.85], [-4.34, 7.51, 16.85], [-0.0, 5.01, 16.85], [-2.89, 6.68, 18.12], [-1.45, 9.18, 18.13], [-0.0, 6.68, 18.12], [-4.34, 9.18, 18.12], [5.76, 5.02, 1.26], [4.33, 7.49, 1.26], [2.91, 5.02, 1.26], [5.78, 8.35, 3.65], [7.19, 5.83, 3.57], [2.92, 8.33, 3.57], [2.9, 6.61, 5.97], [1.44, 8.83, 5.73], [5.71, 6.7, 5.97], [3.36, 9.75, 8.78], [4.44, 7.44, 8.35], [5.9, 9.96, 8.35], [5.73, 8.37, 10.86], [7.19, 5.81, 10.98], [2.93, 8.34, 10.98], [5.78, 5.0, 13.19], [1.44, 7.51, 13.15], [8.67, 5.01, 13.2], [4.34, 7.52, 13.19], [4.33, 9.18, 14.36], [2.88, 6.68, 14.36], [1.44, 9.17, 14.36], [5.78, 6.68, 14.36], [2.89, 8.35, 15.58], [7.22, 5.84, 15.58], [5.78, 8.35, 15.58], [4.33, 5.84, 15.57], [4.33, 7.51, 16.85], [2.89, 5.01, 16.85], [1.44, 7.51, 16.85], [5.78, 5.01, 16.85], [2.89, 6.68, 18.12], [4.33, 9.18, 18.13], [5.78, 6.68, 18.12], [1.44, 9.18, 18.12], [-1.46, 2.51, 1.24], [1.44, 0.84, 3.68], [1.44, 4.08, 6.06], [-1.33, 2.44, 8.37], [1.44, 0.84, 7.4], [-4.32, 7.52, 1.24], [-1.45, 5.84, 3.57], [-1.36, 9.23, 6.06], [-4.46, 7.44, 8.37], [-1.45, 5.84, 10.71], [1.44, 7.5, 1.24], [4.33, 5.84, 3.57], [4.24, 9.23, 6.06], [1.44, 7.65, 8.37], [4.33, 5.84, 10.71], [1.44, 0.84, 10.57]], "top_of_the_easiest_route_A": [[0.05, 1.64, 22.81], [-1.45, 4.23, 22.81], [2.84, 1.64, 22.81], [1.44, 0.84, 19.34], [2.9, 3.34, 19.35], [4.33, 0.85, 19.35], [-0.01, 3.34, 19.35], [0.01, 0.01, 20.51], [1.44, 2.5, 20.51], [2.88, 0.01, 20.51], [-1.45, 2.51, 20.58], [-2.84, 6.65, 22.81], [-4.34, 9.23, 22.81], [-0.05, 6.65, 22.81], [-1.45, 5.84, 19.34], [0.01, 8.34, 19.35], [1.44, 5.85, 19.35], [-2.9, 8.34, 19.35], [-2.88, 5.01, 20.51], [-1.45, 7.5, 20.51], [-0.01, 5.01, 20.51], [-4.34, 7.51, 20.58], [2.94, 6.65, 22.81], [1.44, 9.23, 22.81], [5.73, 6.65, 22.81], [4.33, 5.84, 19.34], [5.79, 8.34, 19.35], [7.22, 5.85, 19.35], [2.88, 8.34, 19.35], [2.9, 5.01, 20.51], [4.33, 7.5, 20.51], [5.77, 5.01, 20.51], [1.44, 7.51, 20.58], [1.44, 4.17, 23.0], [-1.45, 9.18, 23.0], [4.33, 9.18, 23.0], [2.88, -0.01, 1.29], [1.47, 2.42, 1.22], [0.01, -0.0, 1.28], [2.93, 3.32, 3.65], [4.31, 0.84, 3.62], [0.21, 3.38, 3.4], [0.19, 1.44, 6.12], [-1.43, 3.18, 5.31], [2.9, 1.65, 6.01], [-1.53, 5.15, 6.7], [1.46, 2.46, 8.36], [2.99, 5.03, 8.3], [2.78, 3.4, 10.88], [4.31, 0.8, 10.93], [-0.0, 3.32, 10.95], [2.9, 0.01, 13.19], [-1.45, 2.51, 13.15], [5.78, 0.01, 13.2], [1.44, 2.52, 13.19], [1.44, 4.18, 14.36], [-0.01, 1.68, 14.35], [-1.45, 4.17, 14.36], [2.9, 1.68, 14.35], [0.0, 3.34, 15.58], [4.33, 0.84, 15.58], [2.89, 3.34, 15.58], [1.44, 0.84, 15.57], [1.44, 2.51, 16.85], [-0.0, 0.01, 16.85], [-1.45, 2.51, 16.85], [2.89, 0.01, 16.85], [0.0, 1.67, 18.12], [1.44, 4.18, 18.13], [2.89, 1.67, 18.12], [-1.45, 4.18, 18.12], [-0.04, 5.04, 1.25], [-1.45, 7.47, 1.3], [-2.86, 5.04, 1.26], [-0.01, 8.33, 3.64], [1.46, 5.86, 3.64], [-2.87, 8.35, 3.61], [-3.11, 6.87, 5.87], [-4.42, 9.16, 6.0], [0.2, 6.82, 5.98], [-2.85, 9.96, 8.44], [-1.42, 7.49, 8.4], [-0.02, 9.98, 8.44], [-0.03, 8.37, 10.89], [1.47, 5.86, 10.99], [-2.84, 8.39, 10.9], [0.0, 5.01, 13.2], [-4.33, 7.52, 13.11], [2.88, 5.01, 13.19], [-1.44, 7.52, 13.19], [-1.45, 9.19, 14.35], [-2.9, 6.69, 14.35], [-4.33, 9.17, 14.34], [0.01, 6.69, 14.36], [-2.89, 8.35, 15.57], [1.44, 5.84, 15.58], [-0.0, 8.35, 15.58], [-1.45, 5.85, 15.58], [-1.45, 7.52, 16.85], [-2.89, 5.01, 16.85], [-4.34, 7.51, 16.85], [-0.0, 5.01, 16.85], [-2.89, 6.68, 18.12], [-1.45, 9.18, 18.13], [-0.0, 6.68, 18.12], [-4.34, 9.18, 18.12], [5.76, 5.01, 1.27], [4.31, 7.44, 1.23], [2.89, 5.0, 1.29], [5.57, 8.38, 3.42], [7.22, 5.84, 3.65], [2.86, 8.33, 3.66], [2.89, 6.67, 6.01], [1.54, 9.15, 6.01], [5.59, 6.47, 6.13], [2.89, 10.03, 8.37], [4.35, 7.52, 8.42], [5.61, 9.94, 8.68], [5.77, 8.34, 10.92], [7.22, 5.8, 10.89], [2.96, 8.38, 10.9], [5.78, 5.01, 13.19], [1.44, 7.53, 13.15], [8.66, 5.02, 13.19], [4.33, 7.52, 13.19], [4.33, 9.18, 14.36], [2.88, 6.69, 14.35], [1.44, 9.18, 14.35], [5.78, 6.68, 14.35], [2.89, 8.35, 15.58], [7.22, 5.84, 15.58], [5.77, 8.35, 15.58], [4.33, 5.85, 15.57], [4.33, 7.51, 16.85], [2.89, 5.01, 16.85], [1.44, 7.51, 16.85], [5.78, 5.01, 16.85], [2.89, 6.68, 18.12], [4.33, 9.18, 18.13], [5.78, 6.68, 18.12], [1.44, 9.18, 18.12], [-1.45, 2.49, 1.24], [1.45, 0.81, 3.61], [1.33, 4.13, 5.98], [-1.46, 2.5, 8.29], [1.45, 0.82, 10.69], [-4.34, 7.51, 1.25], [-1.45, 5.76, 3.73], [-1.44, 9.16, 6.03], [-4.33, 7.51, 8.43], [-1.48, 5.88, 10.77], [1.44, 7.51, 1.26], [4.32, 5.83, 3.61], [4.48, 9.16, 6.04], [1.52, 7.58, 8.46], [4.32, 5.83, 10.69], [0.23, 4.99, 8.69]]}, "notes_on_the_results": {"doubts": ["For the Sc interstitial, at the interface: its route along [10-1] passes a form with an atom on another element's site, and such routes weren't sought systematically.", "For the Sc interstitial, at the interface: its route along [-12-1] passes a form with an atom on another element's site, and such routes weren't sought systematically.", "For the Sc interstitial, at the interface: its highest hop along [10-1] moves 4 atoms at once, by 8.1 Å in all, in a cell only 10.0 Å wide, so its barrier may depend on that width.", "For the Sc interstitial, at the interface: its highest hop along [-12-1] moves 4 atoms at once, by 8.1 Å in all, in a cell only 10.0 Å wide, so its barrier may depend on that width.", "For the Sc interstitial, in the perfect crystal: its lowest form has an atom on another element's site, and might come apart.", "For the Sc interstitial, in the perfect crystal: its route in any direction passes a form with an atom on another element's site, and such routes weren't sought systematically."]}, "run_times": ["search for forms and paths on the learned potential PET-MAD, 2 runs (157 atoms): 489 to 4,295 s each on 16 vCPUs (AMD EPYC).", "r²SCAN relaxations of forms, paths and saddles in the DFT code, 18 runs (109 to 157 atoms): 108 to 2,480 s each on 8 vCPUs (AMD EPYC, Intel Xeon).", "search for forms and paths on the learned potential PET-MAD, 7 runs (109 to 157 atoms): 2 to 2,661 s each on 8 vCPUs (AMD EPYC, Intel Xeon).", "r²SCAN single point, with a search for lower electronic states, in the DFT code, 9 runs (157 atoms): 479 to 2,071 s each on 16 vCPUs (AMD EPYC, Intel Xeon, Intel Xeon 6975P-C).", "PBEsol stresses of the perfect crystal, for its lattice, in the DFT code (4 atoms): 5 s on 16 vCPUs (AMD EPYC).", "PBEsol single point, with a search for lower electronic states, in the DFT code, 3 runs (157 atoms): 322 to 454 s each on 16 vCPUs (AMD EPYC, Intel Xeon, Intel Xeon 6975P-C).", "RPBE stresses of the perfect crystal, for its lattice, in the DFT code (4 atoms): 5 s on 16 vCPUs (AMD EPYC).", "RPBE single point, with a search for lower electronic states, in the DFT code, 3 runs (157 atoms): 256 to 1,089 s each on 16 vCPUs (AMD EPYC, Intel Xeon Platinum 8259CL).", "r²SCAN single point, with a search for lower electronic states, in the DFT code (156 atoms): 36 s on one H200.", "PBEsol single point, with a search for lower electronic states, in the DFT code (156 atoms): 19 s on one H200.", "RPBE single point, with a search for lower electronic states, in the DFT code (156 atoms): 25 s on one H200.", "r²SCAN single point, with a search for lower electronic states, in the DFT code, 11 runs (108 to 109 atoms): 396 to 2,629 s each on 8 vCPUs (AMD EPYC, Intel Xeon).", "PBEsol single point, with a search for lower electronic states, in the DFT code, 3 runs (108 to 109 atoms): 115 to 706 s each on 8 vCPUs (AMD EPYC, Intel Xeon).", "RPBE single point, with a search for lower electronic states, in the DFT code, 3 runs (108 to 109 atoms): 118 to 187 s each on 8 vCPUs (AMD EPYC)."]}